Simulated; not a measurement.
{"property": "nucleation of a metal on a surface: a small cluster, flat against heaped", "metal": "Mn", "atoms": 6, "substrate": "monolayer MoS₂", "series": ["Mn clusters on monolayer MoS₂, by the number of atoms", "Clusters of 6 atoms on monolayer MoS₂, by the metal", "Clusters of 6 Mn atoms, by the substrate"], "slab": "It's one free-standing layer. Its cell has 48 atoms.", "method": "Plane-wave PAW DFT in our DFT code, with a dipole correction, a 2×2 k-mesh and 0.03 eV of Gaussian smearing, from which the energies are extrapolated to none. r²SCAN+rVV10 (cutoff 510 eV) chose the structures. PBEsol (420 eV) and rev-vdW-DF2 (420 eV) relaxed those again wherever they give a value, with no wider search. Each of these has its own lattice constant. HSE06+D3(BJ) (420 eV) gives single points on r²SCAN+rVV10's structures. In our DFT code each final energy had a search for lower electronic states with collinear spins, which doesn't try every magnetic order. There is no spin–orbit, zero-point or thermal term, and no vibrations were calculated. The free atom is in each method's lowest state, which needn't be the real atom's.", "search": "The learned potentials PET-MAD-S v1.6.0 and PET-OMat-S v1.0.0 (with D3) and a third one relaxed 530 random, grown and altered starts, and any that split or came within 4.3 Å of its periodic image was dropped. r²SCAN+rVV10 at 450 eV on a 1×1 k-mesh shifted off Γ began to relax 22 of their low structures, and went on with 8, of which 4 had the full settings. A potential also chose some of the relaxations' steps, but every structure here ends on DFT's own forces (at most 0.06 eV/Å, or 0.08 in the other relaxed methods). In PBEsol and rev-vdW-DF2 the lone adatom is a lower one, at another site or spin than the one that is printed, from a separate search for its diffusion in the same cell. The clusters had no such search, so that is left out of the agreement on the binding's sign.", "definitions": "A cluster is heaped if an atom sits on top of others, or stands over 1.2 Å above one and clearly further from the slab, so an upright one counts. Any other is called flat, and can be tilted, puckered or even three-dimensional. Either may be a saddle. One under which a bond of the slab has parted counts apart, as reacted. Reactions, alloying and defects weren't searched for. But for their difference, the energies are of the lower of flat and heaped, and a positive binding is a gain.", "known_errors": "This method missed our own marks against measurements. In r²SCAN+rVV10, dimers' binding on metals had a median error of 47% (0.09 eV; always guessing the measured median gives 34%), too strong in 6 of 14, with the right sign in 10 of 11 changes over 0.1 eV. Lone atoms' binding, nearly all on metals, had a median error of 26% (0.53 eV; always guessing the measured median gives 15%), too strong in 21 of 26, with the right sign in 48 of 62 changes over 0.1 eV. Whether the flat cluster of six is the lower gave the observed wetting in 50 of 59 pairs, and wrongly said 'wets' in 9 and 'does not wet' in 0, while guessing that metals alone are wetted gets 50. No nitride, silica or passivated face was among these. A search of twice the effort from another seed, on 25 random pairs of this sort, ended over 0.1 eV lower for 8 of 129 structures and as much higher for 1 (by at most 1.2 eV, or 11% of that one's binding against free atoms). It found 6 forms that the first hadn't, and missed 3. With a denser mesh (and a metal one layer thicker) or a wider sheet, the binding per atom of 12 clusters of four against free atoms moved by at most 0.09 eV (2%). Heaped less flat moved by at most 0.11 eV (10% of its mean size), but for one case whose new search missed the lowest heap, by 2.0 eV.", "doubts": ["Some of these results are doubtful; see the notes after them."], "energies_eV": {"heaped less flat, for the whole cluster (positive if flat is lower)": {"r²SCAN+rVV10": -0.16, "PBEsol": -1.64, "rev-vdW-DF2": -1.1, "HSE06+D3(BJ)": 0.59}, "binding per atom, against lone adatoms": {"r²SCAN+rVV10": 0.84, "PBEsol": 0.98, "rev-vdW-DF2": 0.93, "HSE06+D3(BJ)": 0.64}, "binding of the last atom, against a lone adatom": {"r²SCAN+rVV10": 0.96, "PBEsol": 1.23, "rev-vdW-DF2": 0.9}, "binding per atom, against free atoms": {"r²SCAN+rVV10": 1.89, "PBEsol": 2.64, "rev-vdW-DF2": 2.08, "HSE06+D3(BJ)": 1.56}, "binding against two clusters, of 4 and 2 atoms": {"r²SCAN+rVV10": 1.41, "PBEsol": 1.88, "rev-vdW-DF2": 1.32, "HSE06+D3(BJ)": 1.41}, "binding against two clusters, of 3 and 3 atoms": {"r²SCAN+rVV10": 1.39, "PBEsol": 1.3, "rev-vdW-DF2": 1.56}}, "agreement_on_the_sign": {"heaped less flat, for the whole cluster (positive if flat is lower)": "the methods disagree", "binding per atom, against lone adatoms": "all 2 methods agree"}, "structures_in_r²SCAN+rVV10": {"surface_cell_ang": [[12.69, 0.0], [6.34, 10.99]], "flat": {"shape": "three-dimensional", "raised_atoms": 0, "distances_between_neighbours_ang": [2.72, 2.73, 2.73, 2.73, 2.74, 2.74, 2.75, 2.76, 2.76], "each_atom's_nearest_in_the_slab_ang": ["S 2.48", "S 2.51", "S 2.51", "S 2.36, S 2.46, S 2.52", "S 2.37, S 2.45, S 2.52", "S 2.37, S 2.46, S 2.54"], "heights_over_the_clean_slab's_highest_atom_but_H_ang": [2.36, 2.39, 2.39, 1.59, 1.59, 1.61], "largest_move_of_a_slab_atom_but_H_ang": 0.13, "bader_charge_e": 2.57, "atoms'_Hirshfeld_moments_muB": [4.6, 4.6, 4.6, -4.2, -4.2, -4.2], "moment_of_the_cell_muB": 2.0, "highest_filled_and_lowest_empty_level_on_the_mesh_from_the_vacuum_eV": [-3.9, -3.82], "binding_within_the_cluster_lifted_off_and_frozen_eV": 6.01, "binding_of_that_frozen_cluster_to_the_slab_eV": 5.15, "distance_to_its_periodic_image_ang": 8.1, "atoms_from_its_middle_ang": ["Mn 0.84 1.33 0.37", "Mn 0.73 -1.40 0.40", "Mn -1.58 0.07 0.40", "Mn -1.60 -2.58 -0.40", "Mn -1.43 2.68 -0.40", "Mn 3.04 -0.10 -0.38"], "nearest_slab_atoms_ang": ["S -3.20 -1.80 -1.94", "S 0.05 3.69 -1.94", "S 3.18 -1.87 -1.95", "S -1.55 0.82 -1.99", "S 0.08 -1.75 -1.99", "S 1.50 0.95 -1.99", "S -3.16 3.66 -1.95", "S -1.58 -4.57 -1.95", "S 4.76 0.92 -1.94", "Mo -1.57 2.73 -3.55", "Mo -1.56 -2.73 -3.55", "Mo 3.17 0.02 -3.55"]}, "heaped": {"shape": "three-dimensional", "raised_atoms": 1, "distances_between_neighbours_ang": [2.51, 2.56, 2.56, 2.58, 2.58, 2.69, 2.7, 2.83, 2.88, 2.88, 3.29], "each_atom's_nearest_in_the_slab_ang": ["S 3.24", "S 2.43, S 2.44, S 2.73", "S 2.43, S 2.43, S 2.71", "S 2.19, S 2.22, S 2.22", "S 2.52, S 2.59", "S 2.51, S 2.58"], "heights_over_the_clean_slab's_highest_atom_but_H_ang": [3.31, 1.77, 1.76, 1.24, 2.05, 2.04], "largest_move_of_a_slab_atom_but_H_ang": 0.13, "bader_charge_e": 2.68, "atoms'_Hirshfeld_moments_muB": [4.5, -4.3, -4.2, -2.6, 4.6, 4.6], "moment_of_the_cell_muB": 4.0, "highest_filled_and_lowest_empty_level_on_the_mesh_from_the_vacuum_eV": [-3.63, -3.49], "binding_within_the_cluster_lifted_off_and_frozen_eV": 7.01, "binding_of_that_frozen_cluster_to_the_slab_eV": 4.3, "distance_to_its_periodic_image_ang": 7.9, "atoms_from_its_middle_ang": ["Mn -0.05 0.03 1.28", "Mn -2.08 -0.43 -0.26", "Mn -0.65 2.01 -0.27", "Mn 1.18 -0.68 -0.79", "Mn 2.00 1.61 0.02", "Mn -0.40 -2.53 0.01"], "nearest_slab_atoms_ang": ["S -0.44 0.25 -1.93", "S 2.84 0.25 -1.92", "S 1.20 -2.59 -1.93", "S -2.03 3.01 -2.01", "S -3.62 0.25 -2.01", "S -2.00 -2.52 -2.01", "S 1.18 2.99 -2.01", "Mo 1.18 -0.69 -3.65", "Mo -0.43 2.08 -3.60", "Mo -2.02 -0.67 -3.60"]}}, "states_in_HSE06+D3(BJ)": {"flat": {"moment_of_the_cell_muB": 2.0, "highest_filled_and_lowest_empty_level_on_the_mesh_from_the_vacuum_eV": [-3.78, -3.45]}, "heaped": {"moment_of_the_cell_muB": 4.0, "highest_filled_and_lowest_empty_level_on_the_mesh_from_the_vacuum_eV": [-3.52, -3.17]}, "clean slab": {"band_edges_from_the_vacuum_on_a_3x3_mesh_through_Gamma_eV": [-6.38, -4.23]}, "D3's_part_of_heaped_less_flat_which_can_jump_with_coordination_eV": 0.24}, "lone_adatom": {"binding_against_the_free_atom_eV": {"r²SCAN+rVV10": 1.05, "PBEsol": 1.66, "rev-vdW-DF2": 1.15, "HSE06+D3(BJ)": 0.93}, "in_r²SCAN+rVV10": {"each_atom's_nearest_in_the_slab_ang": ["S 2.50, S 2.50, S 2.50"], "heights_over_the_clean_slab's_highest_atom_but_H_ang": [1.68], "largest_move_of_a_slab_atom_but_H_ang": 0.07, "bader_charge_e": 0.77, "atoms'_Hirshfeld_moments_muB": [5.2], "moment_of_the_cell_muB": 5.0, "highest_filled_and_lowest_empty_level_on_the_mesh_from_the_vacuum_eV": [-4.05, -3.93]}}, "free_atom's_unpaired_electrons": {"r²SCAN+rVV10": 5.0, "PBEsol": 5.0, "rev-vdW-DF2": 5.0, "HSE06+D3(BJ)": 5.0, "r²SCAN+rVV10 in VASP": 5.0}, "clean_slab_in_r²SCAN+rVV10": {"band_edges_from_the_vacuum_on_a_3x3_mesh_through_Gamma_eV": [-6.16, -4.39]}, "other_runs": "Those of the lone adatom, the clean slab and the other references are in this pair's record of two atoms, and each smaller cluster's in its own.", "notes_on_the_results": {"doubts": ["With 2, 3 and 4 Mn a reacted structure lies lower in r²SCAN+rVV10, so the intact ones that the energies use are only metastable.", "The program questioned the state or energy of the heaped cluster in HSE06+D3(BJ) (unconfirmed_state)."]}, "run_times": ["relaxations with a learned potential, and not DFT, 5 runs (54 atoms): 1 to 17 s each on one shared H100.", "search for a cluster's structures on the learned potential PET-MAD-S v1.6.0 (54 atoms): 480 s on 8 vCPUs (AMD EPYC).", "search for a cluster's structures on the learned potential PET-OMat-S v1.0.0 (54 atoms): 308 s on 8 vCPUs (AMD EPYC).", "r²SCAN+rVV10 points of a first look at a cluster, in our DFT code, 8 runs (54 atoms): 96 to 272 s each on 8 vCPUs (AMD EPYC, AMD EPYC 9755, Intel Xeon).", "r²SCAN+rVV10 points of a first look at a cluster (first steps chosen on PET-MAD-S v1.6.0, corrected to them), in our DFT code, 8 runs (54 atoms): 146 to 498 s each on 8 vCPUs (AMD EPYC, AMD EPYC 9755, Intel Xeon).", "r²SCAN+rVV10 points of a first look at a cluster (first steps chosen on PET-OMat-S v1.0.0, corrected to them), in our DFT code, 6 runs (54 atoms): 116 to 733 s each on 8 vCPUs (AMD EPYC, AMD EPYC 9755, Intel Xeon).", "r²SCAN+rVV10 points that relax a cluster, in our DFT code, 4 runs (54 atoms): 200 to 435 s each on 8 vCPUs (AMD EPYC, AMD EPYC 9755).", "r²SCAN+rVV10 points that relax a cluster (first steps chosen on PET-MAD-S v1.6.0, corrected to them), in our DFT code (54 atoms): 717 s on 8 vCPUs (AMD EPYC 9755).", "r²SCAN+rVV10 points that relax a cluster (first steps chosen on PET-OMat-S v1.0.0, corrected to them), in our DFT code, 3 runs (54 atoms): 509 to 708 s each on 8 vCPUs (AMD EPYC, Intel Xeon).", "r²SCAN+rVV10 points that relax a cluster, with the search for lower states, in our DFT code, 2 runs (54 atoms): 1,569 to 1,969 s each on 16 vCPUs (AMD EPYC, Intel Xeon).", "r²SCAN+rVV10 points that relax a cluster, with the search for lower states (first steps chosen on PET-OMat-S v1.0.0, corrected to them), in our DFT code, 2 runs (54 atoms): 929 to 1,023 s each on 16 vCPUs (Intel Xeon).", "PBEsol points that relax a cluster, with the search for lower states, in our DFT code (54 atoms): 523 s on 16 vCPUs (AMD EPYC 9755).", "rev-vdW-DF2 points that relax a cluster, with the search for lower states, in our DFT code, 2 runs (54 atoms): 468 to 493 s each on 16 vCPUs (AMD EPYC).", "HSE06+D3(BJ) single point of a cluster on its slab, with the search for lower states, in our DFT code, 2 runs (54 atoms): 2,389 to 4,015 s each on 32 vCPUs (Intel Xeon).", "r²SCAN+rVV10 single points of a cluster lifted off its slab, with the search for lower states, in our DFT code, 2 runs (6 atoms): 617 to 1,241 s each on 8 vCPUs (Intel Xeon).", "PBEsol points that relax a cluster, with the search for lower states (first steps chosen on PET-OMat-S v1.0.0, corrected to them), in our DFT code (54 atoms): 1,484 s on 16 vCPUs (AMD EPYC).", "rev-vdW-DF2 points that relax a cluster, with the search for lower states (first steps chosen on PET-OMat-S v1.0.0, corrected to them), in our DFT code (54 atoms): 526 s on 16 vCPUs (Intel Xeon)."]}